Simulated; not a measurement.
{"formula": "La4CuTe3", "space_group": "Cmmm", "property": "plasma frequency and Fermi velocity", "method": {"name": "r²SCAN+rVV10", "program": "The DFT code and BoltzTraP2 26.3.1", "known_error": "In our tests on 28 metals, its plasma frequencies missed the measured ones by 13% in the median and were mostly too high, most of all in the magnets Fe and FeSn, at 1.7 and 2.6 times the measured."}, "notes": ["BoltzTraP2 interpolated the bands from 904 irreducible k-points. The sums over the Fermi surface are at 300 K, without spin–orbit coupling. The plasma frequency is Drude's, unscreened. All electrons are taken to have one mean free path λ, which isn't calculated. Correlations that make electrons heavier are left out.", "These are the figures of the magnetic order that is given, and can change much with that order."], "caution": "The crystal's structure or ground state is in some doubt; see the notes after the results.", "structure": {"cell": {"a": 9.204, "b": 12.812, "c": 4.405}, "sites": [["La", "4g", 0.2711, 0, 0], ["La", "4j", 0, 0.2566, 0.5], ["Cu", "2c", 0.5, 0, 0.5], ["Te", "2d", 0, 0, 0.5], ["Te", "4e", 0.25, 0.25, 0]], "relaxed_in": "r²SCAN+rVV10", "starting_structure": "a guess, made by putting other elements into a known structure and scaling its cell"}, "values": {"plasma_frequency_eV": 2.13, "rms_fermi_velocity_1e5_m_per_s": 3.08, "resistivity_times_mean_free_path_1e-16_ohm_m2": 36.3, "lowest_plasma_frequency_eV": 1.69, "highest_plasma_frequency_eV": 2.62, "resistivity_times_mean_free_path_along_best_axis_1e-16_ohm_m2": 25.7, "resistivity_times_mean_free_path_along_worst_axis_1e-16_ohm_m2": 51.1, "spin_polarisation_of_current_percent": -18}, "ground_state": {"method": "r²SCAN+rVV10", "program": "dft", "energy_above_hull_meV_per_atom": 53, "magnetic_order": "ferromagnetic", "kind_of_order_is_decided_in_this_method": false}, "notes_on_the_results": {"notes": ["The plasma frequency is 2.62 eV along a, 1.97 along c and 1.69 along b, with a root mean square of 2.13.", "The resistivity times λ is 25.7 × 10⁻¹⁶ Ω m² along a, 41.1 along c and 51.1 along b, with a harmonic mean of 36.3.", "The mean plasma frequency is 1.37 eV for the majority spin and 1.64 eV for the minority spin, which add in squares. In these sums the two spins have 0.21 and 0.39 states per eV and atom, with root-mean-square velocities of 3.34 and 2.94 × 10⁵ m/s. With one relaxation time, the current's spin polarisation is 18%, in favour of the minority spin.", "The remaining notes are on the crystal's structure and ground state.", "The magnetic order is undecided, since the lowest states are too close to rank with confidence. DFT often gives a metal weak moments that the real one lacks, so this one's may not be real."]}, "run_times": {"this_property": ["r²SCAN+rVV10 single point with band energies, 8 runs (8 atoms, 336 k-points, spin-polarised): from 24 s (bands at 58 k-points) to 55 s (bands at 320 k-points) on 16 vCPUs (AMD EPYC), summing to 5.5 min.", "BoltzTraP2, band interpolation and Boltzmann transport, 4 runs (8 atoms): from 4 s (10 bands, 58 irreducible k-points) to 6 s (11 bands, 904 irreducible k-points) on 4 vCPUs (Intel Xeon), summing to 18 s.", "Together these used 90 vCPU-minutes."]}}